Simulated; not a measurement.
{"formula": "TaSbF10", "space_group": "P-1", "property": "effective masses", "method": {"name": "r²SCAN+rVV10 without spin–orbit coupling or phonons, as the bare bands' conductivity masses, averaged over each edge's carriers at 300 K", "program": "The DFT code and BoltzTraP2 26.3.1", "known_error": "We have no test on bands as narrow as its holes', whose masses depend strongly on the functional, and whose real carriers often hop as small polarons, while in our tests the electrons' masses of 12 semiconductors were 8% off HSE06's."}, "notes": ["A carrier's mass is the harmonic mean over directions.", "The distance to the next band is the least at one k-point, among the states within 0.1 eV of the edge.", "A density-of-states mass gives the effective density of states at 300 K, and can lie under the conductivity mass where a band isn't parabolic.", "Values are capped at 50 mₑ. A heavier mass is only rough, and the interpolation's noise can make it far too light.", "Coordinates of k are in the reciprocal axes of the conventional cell.", "The remaining notes are on the crystal's structure and ground state.", "The gap of a halide in r²SCAN+rVV10 is typically 25 to 35% too narrow, by our tests."], "caution": "The crystal's structure or ground state is in some doubt; see the notes after the results.", "values": {"electron_mass_mₑ": 1.4, "electron_masses_by_direction_mₑ": {"along a": 1.1, "at 13° from [1−1−1]": 1.4, "at 9° from [01−1]": 1.8}, "electron_density_of_states_mass_mₑ": 1.3, "effective_density_of_conduction_states_at_300_K_per_cm3": 3.9e+19, "conduction_bottom_at": "Γ", "distance_to_the_next_conduction_band_eV": 0.29, "hole_mass_mₑ": 20, "hole_masses_by_direction_mₑ": {"at 6° from a": 12, "at 7° from the normal to the ac plane": 19, "at 3° from the normal to the ab plane": "over 50"}, "hole_density_of_states_mass_mₑ": 14, "effective_density_of_valence_states_at_300_K_per_cm3": 1.3e+21, "valence_top_at": "zone-boundary point k = (0, 0, 0.5)", "distance_to_the_next_valence_band_eV": 0.0}, "structure": {"cell": {"a": 5.563, "b": 7.283, "c": 9.018, "alpha": 86.27, "beta": 72.08, "gamma": 79.37}, "sites": [["Ta", "2i", 0.1703, 0.3708, 0.2168], ["Sb", "2i", 0.4792, 0.2258, 0.6756], ["F", "2i", 0.0158, 0.7821, 0.8334], ["F", "2i", 0.0785, 0.3318, 0.4304], ["F", "2i", 0.2181, 0.5311, 0.0445], ["F", "2i", 0.1726, 0.4281, 0.7135], ["F", "2i", 0.2182, 0.9443, 0.3483], ["F", "2i", 0.283, 0.0619, 0.6421], ["F", "2i", 0.3485, 0.5751, 0.2842], ["F", "2i", 0.3743, 0.1916, 0.8914], ["F", "2i", 0.4326, 0.6917, 0.5305], ["F", "2i", 0.4838, 0.2207, 0.166]], "relaxed_in": "r²SCAN+rVV10", "starting_structure": "a guess, made by putting other elements into another crystal's structure, and relaxing or resizing it with learned potentials"}, "ground_state": {"method": "r²SCAN+rVV10", "program": "dft", "energy_above_hull_meV_per_atom": 2, "magnetic_order": "none"}, "notes_on_the_results": {"notes": ["The valence band comes within 0.02 eV of its top at Γ too.", "Holes, whose edge lies at the zone-boundary point k = (0, 0, 0.5): 11.5 mₑ at 6° from a, 18.9 at 7° from the normal to the ac plane and 80 at 3° from the normal to the ab plane, with a harmonic mean of 19.7. Their band comes within 0.02 eV of that edge at Γ, where the gap counts as direct. Their density-of-states mass, with all bands and valleys, is 13.7 mₑ. At the edge's own wavevector, the next band lies 0.07 eV lower. Among the states within 0.1 eV of the edge, that vertical distance falls to zero.", "The remaining notes are on the crystal's structure and ground state.", "The crystal's relaxation moved far from the starting structure."]}, "run_times": {"this_property": ["r²SCAN+rVV10 single point with band energies, 5 runs (24 atoms, 32 k-points): from 15 s (bands at 85 k-points) to 35 s (bands at 320 k-points) on 16 vCPUs (AMD EPYC), summing to 2.0 min.", "BoltzTraP2, band interpolation and Boltzmann transport (24 atoms, 13 bands, 435 irreducible k-points): 9 s on 4 vCPUs (Intel Xeon).", "Together these used 33 vCPU-minutes."]}}